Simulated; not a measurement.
{"formula": "ScMn6As4", "space_group": "P-6m2", "property": "orbital make-up of the electronic states", "method": {"name": "r²SCAN, with Löwdin's projections of the states", "program": "our DFT code", "known_error": "In our tests on 61 crystals, our DFT code and VASP agreed within 0.05 eV on a centre and 1 point on a share nine times in ten, but another choice of orbitals often changes a share by 10 to 60% of itself, and typically moves a centre by 0.1 eV, or by 0.3 for an early metal's d and 0.7 for a metal's p."}, "notes": ["Our DFT code projects the states on free atoms' orbitals, made orthogonal by Löwdin's method, and our own script averages over energy, so counts and shares are approximate.", "A shell's centre is the mean energy of the middle 80% of its filled states, over all its element's atoms, and its marks are the means around their 10% and 90% points. Its count includes its share of the bonds, so a formally empty shell has one too.", "Energies are from the Fermi level, and states are counted down to −12 eV, or −17 for Sc 3d, As 4s and As 4p. A shell may have gaps between its marks, so its centre is a mean and needn't be a level. Weight in a distant band can pull a mark far out, and the centre too.", "Densities of states are of both spins, and are converged to about 5%, except beside narrow peaks and in dips. Those at the Fermi level are averaged over about 0.1 eV, so beside a steep edge they take in its tail.", "The rest of the states lies in shells that aren't named, such as most elements' outer s, or in no orbital, as between the atoms. Most metals' empty p shells aren't projected on, so their neighbours' counts and shares take in part of that weight.", "The d shell of Sc is wide enough to take in part of the neighbours' states, so its weight in the filled states and at the Fermi level can be too high.", "The remaining notes are on the crystal's structure and ground state.", "r²SCAN can give a metal moments that are too large, or that the real one lacks, and can choose the wrong order.", "r²SCAN's large moments on Mn made several metals' volumes over 5% too large in our tests."], "caution": "The crystal's structure or ground state is in some doubt; see the notes after the results.", "structure": {"cell": {"a": 7.456, "c": 3.704}, "sites": [["Sc", "1a", 0, 0, 0], ["Mn", "3j", 0.5372, 0.4628, 0], ["Mn", "3k", 0.2021, 0.7979, 0.5], ["As", "1c", "1/3", "2/3", 0], ["As", "3k", 0.8273, 0.1727, 0.5]], "relaxed_in": "r²SCAN", "starting_structure": "a guess, made by putting other elements into a known structure and scaling its cell"}, "values": {"filled_shells": {"Sc 3d": {"electrons_per_atom": 1.9, "centre_eV": -2.5, "lower_mark_eV": -7.4, "upper_mark_eV": -0.4}, "Mn 3d": {"electrons_per_atom": 5.7, "centre_eV": -3.15, "lower_mark_eV": -5.0, "upper_mark_eV": -1.2}, "As 4s": {"electrons_per_atom": 1.7, "centre_eV": -12.14, "lower_mark_eV": -13.1, "upper_mark_eV": -8.3}, "As 4p": {"electrons_per_atom": 4.2, "centre_eV": -4.23, "lower_mark_eV": -6.4, "upper_mark_eV": -1.4}}, "states_at_the_fermi_level_per_eV_per_atom": 0.47, "mean_states_per_eV_per_atom_in_ranges_from_the_fermi_level": {"−1.5 to 0 eV": 0.46, "−0.3 to 0 eV": 0.41, "0 to 0.3 eV": 0.5, "0 to 1.5 eV": 0.7}, "shares_at_the_fermi_level_percent": {"Mn 3d": 64, "As 4p": 11, "Sc 3d": 9, "As 4s": 1, "the rest": 14}, "states_at_the_fermi_level_per_eV_per_atom_of_its_element": {"Sc 3d": 0.47, "Mn 3d": 0.55, "As 4s": 0.016, "As 4p": 0.15}}, "ground_state": {"method": "r²SCAN", "program": "our DFT code", "energy_above_hull_meV_per_atom": 59, "magnetic_order": "ferrimagnetic"}, "notes_on_the_results": {"notes": ["Within 1.5 eV of the Fermi level the density of states, per eV and atom and averaged over about 0.1 eV, is highest (1.11) at the upper end of that range. Within 1.5 eV of the Fermi level it is lowest (0.36) at −0.55 eV.", "The remaining notes are on the crystal's structure and ground state.", "A non-collinear magnetic order, of which none was calculated, is likely to be lower.", "In its magnetic order, a distortion strains the crystal by up to 0.2% and shifts atoms by up to 0.09 Å, which is averaged out in the structure that is given."]}, "run_times": {"this_property": ["Our DFT code, r²SCAN single point with density of states (11 atoms, 360 k-points, 1,800-point k-mesh for the density of states, spin-polarised): 2.1 min on 16 vCPUs (AMD EPYC)."]}}